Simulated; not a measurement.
{"material": "F-43m SiGe(110) on P4mm BaTiO₃(110)", "family": "junctions of semiconductors and insulators", "design": {"substrate": "BaTiO3", "film": "SiGe", "fit": 1}, "method": "One abrupt interface between two stoichiometric slabs in vacuum, at 0 K, with the film strained to the substrate. Indices are on the axes of each space group's standard setting. Each crystal was relaxed beforehand in r²SCAN+rVV10 in VASP. The learned potential PET-MAD ranked its faces and endings, and with D3 chose the arrangement, and but for magnetic metals and some other magnets set the film's thinning and inner displacements and each slab's far face, which DFT holds as they are. r²SCAN+rVV10 in our DFT code (PAW, 480 eV, dipole correction) relaxed up to 6 Å on each side of the interface, and the same atoms of each slab alone, for up to three pairs of endings. The values are those of the pair with the highest work of separation less the cost of its two cuts, which is the potential's less what the bare slabs gain in DFT. Band edges are those of the unstrained bulk crystals in HSE06, plus any spin–orbit shift from r²SCAN in VASP, lined up by the atoms' potentials in each slab's middle, and followed to the interface along any field there.", "check_against_measurements": {"summary": "The valence offsets were compared with published measurements on 103 pairs, whatever face was measured, and the conduction offsets on 40, many of them derived from measured gaps. They were 0.91 and 0.93 eV off (root mean square). Half of the valence offsets were within 0.38 eV, but 19 missed by over 1 eV, and the worst by 3.9 eV. Sorted afterwards, those with a face that is said to be made neutral by a partly filled plane, or with a warning of a field, did no better than predicting no change, and those with a gap of over 6 eV were about 1.2 eV off. The work and the dipole are unchecked. About a fifth of the library was added after this comparison: most of its magnets, ordered alloys and semimetals, every crystal of over 24 atoms, and those with Pr, Nd or a noble gas.", "properties": {"valence offset": {"bar": "missed, with a mean error in a change of 0.92 eV, against a bar of 0.35 and 1.76 for predicting no change", "least_change_taken_as_resolved": "0.95 eV"}, "conduction offset": {"bar": "missed, with a mean error in a change of 0.70 eV, against a bar of 0.35 and 1.42 for predicting no change", "least_change_taken_as_resolved": "0.95 eV"}}}, "known_limit": "Our DFT code often warns that a k-mesh, which is shifted off Γ, lacks the crystal's symmetry. For 107 bulk crystals with that warning, the HSE06 gaps were within 0.1 eV of VASP's. Its effect on the slabs is untested.", "warnings": ["Nothing tests how far the two crystals would react in time, or whether this interface could be grown. Other faces, endings or oxygen contents can give very different values."], "caution": "Some of these results are doubtful; see the notes after them.", "substrate": {"formula": "BaTiO3", "space_group": "P4mm", "lattice_lengths_A": [3.976, 3.976, 4.038], "face": "(110)", "cells_in_the_ending": 1, "outer_planes_before_relaxing": "O, BaTiO at 1.4 Å, O₂ at 2.8 Å (the cut goes through a plane of O₂, and leaves it partly filled, with O)", "on_the_relaxed_bare_face": "each element's outermost atom lies at a depth of 0.0 Å for O, 1.0 Å for Ba and 1.2 Å for Ti", "hse06_gap_eV": 3.28, "r2scan_rvv10_gap_without_spin_orbit_coupling_eV": 2.21, "spin_orbit_coupling_included": true, "bare_ionisation_energy_eV": 6.91, "bare_electron_affinity_eV": 3.63}, "film": {"formula": "SiGe", "space_group": "F-43m", "lattice_lengths_A": [5.53, 5.53, 5.53], "face": "(110)", "cells_in_the_ending": 1, "outer_planes_before_relaxing": "SiGe, SiGe at 2.0 Å", "on_the_relaxed_bare_face": "each element's outermost atom lies at a depth of 0.0 Å for Ge and 0.7 Å for Si", "note": "The lattice lengths are the unstrained crystal's, and the bare levels the strained film's.", "hse06_gap_eV": 1.01, "r2scan_rvv10_gap_without_spin_orbit_coupling_eV": 0.72, "spin_orbit_coupling_included": true, "bare_ionisation_energy_eV": 5.2, "bare_electron_affinity_eV": 4.19}, "fit": "1 cell of SiGe(110) on 1 of BaTiO₃(110), with [1-10] along [001], in 22.7 Å² and 61 atoms; the film is strained by +3.2% and +1.7% in the plane and −1.2% along its normal", "values": {"valence_offset_eV": 3.24, "conduction_offset_eV": 0.96, "work_of_separation_J_per_m2": 1.76, "shortest_distance_across_A": 1.69, "interface_dipole_eV": 1.53, "alignment": "staggered (type II), with the lower conduction edge in BaTiO₃ and the higher valence edge in SiGe"}, "standard_errors": {"valence_offset_eV": 0.2, "conduction_offset_eV": 0.2, "interface_dipole_eV": 0.2}, "definitions": {"valence_offset_eV": "The film's valence edge less the substrate's.", "conduction_offset_eV": "The film's conduction edge less the substrate's.", "work_of_separation_J_per_m2": "The energy to part the interface into two relaxed slabs, with the film still strained.", "shortest_distance_across_A": "The shortest distance between an atom of the substrate and one of the film.", "interface_dipole_eV": "How far joining raises the film's levels against the substrate's, from where a common vacuum level puts them.", "standard_errors": "Rough allowances for tied endings, a field in a slab, charge in r²SCAN's bands or a semimetal's gap on the k-mesh. They aren't statistical, and leave out the method's own error."}, "search": ["the learned potential PET-MAD, with D3's dispersion, relaxed 32 placings, and has a work of separation of 1.93 J/m² for this one", "BaTiO₃ ends, before relaxing and in one cell of its face, in O, BaTiO at 1.4 Å, O₂ at 2.8 Å (the cut goes through a plane of O₂, and leaves it partly filled, with O)", "SiGe ends, before relaxing and in one cell of its face, in SiGe, SiGe at 2.0 Å", "the far face of SiGe, away from the interface, is capped with hydrogen, which the count of atoms includes"], "other_endings": [], "bonding": "shortest distance across 1.69 Å (Si–O, the film's atom first); contacts within 1.17 times their covalent radii and 0.7 Å of both atoms' shortest: Si–O 4.4 per nm² at 1.69 Å, Ge–Ba 4.4 per nm² at 3.34 Å", "structure": {"cell_A": [[4.038, 0.0, 0.0], [0.0, 5.623, 0.0], [0.0, 0.0, 57.6]], "symbols": "O Ba Ti O O O Ba Ti O O O Ba Ti O O O Ba Ti O O O Ba Ti O O O Ba Ti O O O Ba Ti O O Ge Si Ge Si Ge Si Ge Si Ge Si Ge Si Ge Si Ge Si Ge Si Ge Si Ge Si Ge Si H H", "substrate_atoms": 35, "positions_from_the_learned_potential_A": [[1.97, 1.4, 7.08], [4.04, 5.62, 8.11], [2.06, 2.59, 8.35], [3.96, 2.93, 8.27], [1.96, 4.35, 9.59], [1.98, 1.46, 9.76], [0.02, 2.79, 11.1], [2.1, 5.54, 11.06], [3.95, 5.61, 11.06], [1.97, 1.41, 12.49], [1.97, 4.22, 12.49], [0.01, 0.0, 13.89], [2.09, 2.81, 13.89], [3.95, 2.81, 13.89], [1.97, 4.22, 15.3], [1.97, 1.41, 15.3], [0.01, 2.81, 16.7], [2.09, 0.0, 16.7], [3.95, 0.0, 16.7], [1.97, 1.41, 18.11], [1.97, 4.22, 18.11], [0.01, 0.0, 19.52], [2.09, 2.81, 19.52], [3.95, 2.81, 19.52], [1.98, 4.22, 21.0], [1.98, 1.41, 20.97], [0.02, 2.83, 22.29], [2.09, 5.62, 22.32], [3.94, 0.02, 22.38], [1.97, 1.46, 23.76], [1.94, 4.35, 23.9], [4.03, 0.11, 25.33], [2.1, 2.79, 24.98], [3.93, 2.88, 25.04], [1.94, 1.61, 26.55], [1.92, 0.81, 49.23], [3.94, 5.12, 49.24], [3.94, 3.66, 47.35], [1.92, 2.29, 47.36], [1.92, 0.85, 45.42], [3.94, 5.1, 45.42], [3.93, 3.66, 43.49], [1.92, 2.29, 43.49], [1.91, 0.85, 41.56], [3.93, 5.1, 41.56], [3.93, 3.66, 39.62], [1.92, 2.29, 39.63], [1.91, 0.85, 37.69], [3.93, 5.1, 37.69], [3.93, 3.66, 35.76], [1.92, 2.29, 35.76], [1.91, 0.85, 33.83], [3.93, 5.1, 33.83], [3.94, 3.66, 31.9], [1.92, 2.27, 31.87], [1.92, 0.82, 29.93], [3.93, 5.07, 29.95], [3.95, 3.75, 28.0], [1.93, 2.38, 28.06], [1.92, 1.66, 50.52], [3.94, 4.29, 50.49]], "relaxed_positions_A": [[1.97, 1.4, 7.08], [4.04, 5.62, 8.11], [2.06, 2.59, 8.35], [3.96, 2.93, 8.27], [1.96, 4.35, 9.59], [1.98, 1.46, 9.76], [0.02, 2.79, 11.1], [2.1, 5.54, 11.06], [3.95, 5.61, 11.06], [1.97, 1.41, 12.49], [1.97, 4.22, 12.49], [0.01, 0.0, 13.89], [2.09, 2.81, 13.89], [3.95, 2.81, 13.89], [1.97, 4.22, 15.3], [1.97, 1.41, 15.3], [0.01, 2.81, 16.7], [2.09, 0.0, 16.7], [3.95, 0.0, 16.7], [1.97, 1.41, 18.11], [1.97, 4.22, 18.11], [0.01, 0.0, 19.52], [2.09, 2.81, 19.52], [3.95, 2.81, 19.52], [1.98, 4.21, 20.99], [1.97, 1.4, 20.96], [0.02, 2.83, 22.29], [2.09, 5.62, 22.31], [3.94, 0.01, 22.38], [1.96, 1.45, 23.75], [1.94, 4.34, 23.91], [4.03, 0.09, 25.32], [2.11, 2.77, 24.98], [3.93, 2.86, 25.02], [1.92, 1.62, 26.56], [1.9, 0.87, 49.25], [3.92, 5.17, 49.26], [3.92, 3.71, 47.37], [1.9, 2.34, 47.37], [1.9, 0.91, 45.44], [3.91, 5.15, 45.44], [3.91, 3.72, 43.51], [1.89, 2.34, 43.51], [1.89, 0.9, 41.58], [3.91, 5.15, 41.58], [3.91, 3.72, 39.64], [1.89, 2.34, 39.64], [1.89, 0.9, 37.71], [3.91, 5.15, 37.71], [3.91, 3.72, 35.78], [1.89, 2.34, 35.78], [1.89, 0.9, 33.85], [3.91, 5.15, 33.85], [3.91, 3.71, 31.92], [1.89, 2.33, 31.88], [1.89, 0.87, 29.95], [3.91, 5.12, 29.97], [3.9, 3.76, 28.03], [1.89, 2.41, 28.06], [1.9, 1.71, 50.53], [3.92, 4.34, 50.51]], "largest_force_eV_per_A": 0.018}, "notes_on_the_results": {"warnings": ["The slab of BaTiO₃ carries a field, by which its levels are put 0.28 eV lower at the interface than in its middle. The values are less sure for that.", "BaTiO₃'s bare levels, and so the dipole, are those of its partly filled plane, and may be far from a real surface's. So may the line-up, where the crystals hardly bond.", "Alone, the slab of SiGe has states deep in its gap, as a face that isn't fully reconstructed does. Its bare levels, the dipole and the work may therefore be far from a real surface's, and so may the line-up where the crystals hardly bond.", "In r²SCAN's narrower gaps the two crystals' bands overlap, so charge that passes between them may make the offsets too small."]}, "run_times": ["structure search with the learned potential PET-MAD and D3 (61 atoms): 153 s on 16 vCPUs (AMD EPYC).", "r²SCAN+rVV10 potentials and edges of a bulk crystal in our DFT code, 2 runs (2 to 5 atoms): 3 to 7 s each on 16 vCPUs (AMD EPYC, Intel Xeon).", "HSE06 band edges of a bulk crystal in our DFT code, 2 runs (2 to 5 atoms): 4 to 14 s each on 16 vCPUs (AMD EPYC, Intel Xeon).", "r²SCAN+rVV10 relaxation of a slab in our DFT code, 3 runs (26 to 61 atoms): 18 to 99 s each on 16 vCPUs (AMD EPYC).", "r²SCAN+rVV10 single point of a slab in our DFT code, 3 runs (26 to 61 atoms): 14 to 80 s each on 16 vCPUs (AMD EPYC, Intel Xeon)."]}